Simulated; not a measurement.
{"series": "Guests on sites of Al at the I2 stacking fault on (0 0 0 1) in wurtzite AlN", "what_changes": "the guest", "about": "These values are gathered from the members' own records, and the series may have further members that aren't given here. A pair of members is compared in the methods that have both. The methods disagree on it if two put it in opposite orders, each by more than any stated margin, and it's otherwise too close to tell if one is within that margin. Signs are counted likewise. A percentage is null where the mean size is within the margin. Agreement between methods doesn't show that they're right.", "quantities": [{"quantity": "the segregation energy on the site nearest the fault's middle, in eV", "methods_and_checks": [{"for": ["Be on a site of Al, at a charge of −1", "Mg on a site of Al, at a charge of −1", "Ca on a site of Al, at a charge of −1", "Mn on a site of Al, at a charge of −1", "Zn on a site of Al, at a charge of −1", "Cd on a site of Al, at a charge of −1"], "about": "Each energy is against a site far from the fault, and is negative where the fault binds the guest. The fault is polar: in r²SCAN an electron's potential energy steps by −0.576 eV across it, as the height rises towards the cation face. So a negative guest lies 0.576 eV higher anywhere below the fault, until free carriers screen the step. Its energies are shifted to count from the crystal on the other side, with the repeated cell's own field taken out. Every method takes r²SCAN's step, so they agree more than they otherwise would. r²SCAN relaxed a member in our DFT code, with plane waves and PAW, and any other functional is a single point on that structure, scaled to its own volume but for HSE06 and TASK. No segregation energy has been checked against a measurement."}, {"for": ["B on a site of Al, neutral", "Sc on a site of Al, neutral", "Fe on a site of Al, neutral", "Ga on a site of Al, neutral", "As on a site of Al, neutral", "Y on a site of Al, neutral", "In on a site of Al, neutral", "Sb on a site of Al, neutral", "Tl on a site of Al, neutral"], "about": "Each energy is against a site far from the fault, and is negative where the fault binds the guest. r²SCAN relaxed a member in our DFT code, with plane waves and PAW, and any other functional is a single point on that structure, scaled to its own volume but for HSE06 and TASK. No segregation energy has been checked against a measurement."}, {"for": ["C on a site of Al, at a charge of +1", "Si on a site of Al, at a charge of +1", "Ti on a site of Al, at a charge of +1", "Ge on a site of Al, at a charge of +1", "Zr on a site of Al, at a charge of +1", "Sn on a site of Al, at a charge of +1"], "about": "Each energy is against a site far from the fault, and is negative where the fault binds the guest. The fault is polar: in r²SCAN an electron's potential energy steps by −0.576 eV across it, as the height rises towards the cation face. So a positive guest lies 0.576 eV higher anywhere above the fault, until free carriers screen the step. Its energies are shifted to count from the crystal on the other side, with the repeated cell's own field taken out. Every method takes r²SCAN's step, so they agree more than they otherwise would. r²SCAN relaxed a member in our DFT code, with plane waves and PAW, and any other functional is a single point on that structure, scaled to its own volume but for HSE06 and TASK. No segregation energy has been checked against a measurement."}], "members": [{"member": "Be on a site of Al, at a charge of −1", "r2SCAN": 0.312, "HSE06": 0.315, "PBEsol": 0.316}, {"member": "B on a site of Al, neutral", "r2SCAN": 0.083, "HSE06": 0.09, "PBEsol": 0.089, "r2SCAN in VASP": 0.079}, {"member": "C on a site of Al, at a charge of +1", "r2SCAN": 0.407, "HSE06": 0.416, "PBEsol": 0.41}, {"member": "Mg on a site of Al, at a charge of −1", "r2SCAN": 0.285, "HSE06": 0.281, "PBEsol": 0.283}, {"member": "Si on a site of Al, at a charge of +1", "r2SCAN": 0.284, "HSE06": 0.285, "PBEsol": 0.285}, {"member": "Ca on a site of Al, at a charge of −1", "r2SCAN": 0.34, "HSE06": 0.328, "PBEsol": 0.336}, {"member": "Sc on a site of Al, neutral", "r2SCAN": 0.072, "HSE06": 0.068, "PBEsol": 0.067}, {"member": "Ti on a site of Al, at a charge of +1", "r2SCAN": 0.332, "HSE06": 0.329, "PBEsol": 0.327}, {"member": "Mn on a site of Al, at a charge of −1", "r2SCAN": 0.063, "HSE06": 0.1, "PBEsol": 0.016}, {"member": "Fe on a site of Al, neutral", "r2SCAN": -0.104, "HSE06": -0.082, "PBEsol": -0.13}, {"member": "Zn on a site of Al, at a charge of −1", "r2SCAN": 0.146, "HSE06": 0.156, "PBEsol": 0.148}, {"member": "Ga on a site of Al, neutral", "r2SCAN": -0.079, "HSE06": -0.077, "PBEsol": -0.073}, {"member": "Ge on a site of Al, at a charge of +1", "r2SCAN": 0.227, "HSE06": 0.23, "PBEsol": 0.234}, {"member": "As on a site of Al, neutral", "note": "The lowest form found isn't the same at every site, so a lower one may have been missed at some. The guest or a neighbour lies off its site at the reference, and some sites have another form or direction, which feels its images differently. In five such cases, our DFT code's r²SCAN energies in a cell with twice the sites differed by 0.01 to 0.04 eV (2 to 28%) at the main site, and by up to 0.09 eV at others.", "r2SCAN": -0.439, "HSE06": -0.457, "PBEsol": -0.388}, {"member": "Y on a site of Al, neutral", "r2SCAN": 0.066, "HSE06": 0.062, "PBEsol": 0.059}, {"member": "Zr on a site of Al, at a charge of +1", "r2SCAN": 0.378, "HSE06": 0.379, "PBEsol": 0.369}, {"member": "Cd on a site of Al, at a charge of −1", "r2SCAN": 0.038, "HSE06": 0.04}, {"member": "In on a site of Al, neutral", "r2SCAN": -0.18, "HSE06": -0.182, "PBEsol": -0.18}, {"member": "Sn on a site of Al, at a charge of +1", "r2SCAN": 0.145, "HSE06": 0.144, "PBEsol": 0.148}, {"member": "Sb on a site of Al, neutral", "note": "The lowest form found isn't the same at every site, so a lower one may have been missed at some. The guest or a neighbour lies off its site at the reference, and some sites have another form or direction, which feels its images differently. In five such cases, our DFT code's r²SCAN energies in a cell with twice the sites differed by 0.01 to 0.04 eV (2 to 28%) at the main site, and by up to 0.09 eV at others.", "r2SCAN": -0.449, "HSE06": -0.477, "PBEsol": -0.403}, {"member": "Tl on a site of Al, neutral", "r2SCAN": -0.32, "HSE06": -0.316, "PBEsol": -0.306}]}, {"quantity": "the segregation energy on the next site, 2.2 Å from the fault's middle, in eV", "methods_and_checks": [{"for": ["Be on a site of Al, at a charge of −1", "Mg on a site of Al, at a charge of −1", "Ca on a site of Al, at a charge of −1", "Mn on a site of Al, at a charge of −1", "Zn on a site of Al, at a charge of −1", "Cd on a site of Al, at a charge of −1"], "about": "Each energy is against a site far from the fault, and is negative where the fault binds the guest. The fault is polar: in r²SCAN an electron's potential energy steps by −0.576 eV across it, as the height rises towards the cation face. So a negative guest lies 0.576 eV higher anywhere below the fault, until free carriers screen the step. Its energies are shifted to count from the crystal on the other side, with the repeated cell's own field taken out. Every method takes r²SCAN's step, so they agree more than they otherwise would. r²SCAN relaxed a member in our DFT code, with plane waves and PAW, and any other functional is a single point on that structure, scaled to its own volume but for HSE06 and TASK. No segregation energy has been checked against a measurement."}, {"for": ["B on a site of Al, neutral", "Sc on a site of Al, neutral", "Fe on a site of Al, neutral", "Ga on a site of Al, neutral", "As on a site of Al, neutral", "Y on a site of Al, neutral", "In on a site of Al, neutral", "Sb on a site of Al, neutral", "Tl on a site of Al, neutral"], "about": "Each energy is against a site far from the fault, and is negative where the fault binds the guest. r²SCAN relaxed a member in our DFT code, with plane waves and PAW, and any other functional is a single point on that structure, scaled to its own volume but for HSE06 and TASK. No segregation energy has been checked against a measurement."}, {"for": ["C on a site of Al, at a charge of +1", "Si on a site of Al, at a charge of +1", "Ti on a site of Al, at a charge of +1", "Ge on a site of Al, at a charge of +1", "Zr on a site of Al, at a charge of +1", "Sn on a site of Al, at a charge of +1"], "about": "Each energy is against a site far from the fault, and is negative where the fault binds the guest. The fault is polar: in r²SCAN an electron's potential energy steps by −0.576 eV across it, as the height rises towards the cation face. So a positive guest lies 0.576 eV higher anywhere above the fault, until free carriers screen the step. Its energies are shifted to count from the crystal on the other side, with the repeated cell's own field taken out. Every method takes r²SCAN's step, so they agree more than they otherwise would. r²SCAN relaxed a member in our DFT code, with plane waves and PAW, and any other functional is a single point on that structure, scaled to its own volume but for HSE06 and TASK. No segregation energy has been checked against a measurement."}], "members": [{"member": "Be on a site of Al, at a charge of −1", "r2SCAN": 0.557, "HSE06": 0.56, "PBEsol": 0.552}, {"member": "B on a site of Al, neutral", "r2SCAN": 0.065, "HSE06": 0.068, "PBEsol": 0.065, "r2SCAN in VASP": 0.064}, {"member": "C on a site of Al, at a charge of +1", "r2SCAN": 0.145, "HSE06": 0.149, "PBEsol": 0.149}, {"member": "Mg on a site of Al, at a charge of −1", "r2SCAN": 0.514, "HSE06": 0.514, "PBEsol": 0.51}, {"member": "Si on a site of Al, at a charge of +1", "r2SCAN": 0.07, "HSE06": 0.069, "PBEsol": 0.074}, {"member": "Ca on a site of Al, at a charge of −1", "r2SCAN": 0.502, "HSE06": 0.502, "PBEsol": 0.501}, {"member": "Sc on a site of Al, neutral", "r2SCAN": -0.024, "HSE06": -0.021, "PBEsol": -0.017}, {"member": "Ti on a site of Al, at a charge of +1", "r2SCAN": 0.062, "HSE06": 0.065, "PBEsol": 0.072}, {"member": "Mn on a site of Al, at a charge of −1", "r2SCAN": 0.416, "HSE06": 0.438, "PBEsol": 0.385}, {"member": "Fe on a site of Al, neutral", "r2SCAN": -0.038, "HSE06": -0.03, "PBEsol": -0.043}, {"member": "Zn on a site of Al, at a charge of −1", "r2SCAN": 0.475, "HSE06": 0.48, "PBEsol": 0.471}, {"member": "Ga on a site of Al, neutral", "r2SCAN": -0.025, "HSE06": -0.025, "PBEsol": -0.022}, {"member": "Ge on a site of Al, at a charge of +1", "r2SCAN": 0.047, "HSE06": 0.046, "PBEsol": 0.055}, {"member": "As on a site of Al, neutral", "note": "The lowest form found isn't the same at every site, so a lower one may have been missed at some. The guest or a neighbour lies off its site at the reference, and some sites have another form or direction, which feels its images differently. In five such cases, our DFT code's r²SCAN energies in a cell with twice the sites differed by 0.01 to 0.04 eV (2 to 28%) at the main site, and by up to 0.09 eV at others."}, {"member": "Y on a site of Al, neutral", "r2SCAN": -0.053, "HSE06": -0.052, "PBEsol": -0.047}, {"member": "Zr on a site of Al, at a charge of +1", "r2SCAN": 0.027, "HSE06": 0.03, "PBEsol": 0.039}, {"member": "Cd on a site of Al, at a charge of −1", "r2SCAN": 0.431, "HSE06": 0.433, "PBEsol": 0.425}, {"member": "In on a site of Al, neutral", "r2SCAN": -0.076, "HSE06": -0.077, "PBEsol": -0.072}, {"member": "Sn on a site of Al, at a charge of +1", "r2SCAN": -0.001, "HSE06": -0.003, "PBEsol": 0.01}, {"member": "Sb on a site of Al, neutral", "note": "The lowest form found isn't the same at every site, so a lower one may have been missed at some. The guest or a neighbour lies off its site at the reference, and some sites have another form or direction, which feels its images differently. In five such cases, our DFT code's r²SCAN energies in a cell with twice the sites differed by 0.01 to 0.04 eV (2 to 28%) at the main site, and by up to 0.09 eV at others."}, {"member": "Tl on a site of Al, neutral", "r2SCAN": -0.116, "HSE06": -0.117, "PBEsol": -0.109}]}]}